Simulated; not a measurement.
{"material": "P2₁/c La₂SiO₅(010) on I-42d CuBS₂(110)", "family": "junctions of semiconductors and insulators", "design": {"substrate": "CuBS2", "film": "La2SiO5", "fit": 1}, "method": "One abrupt interface between two stoichiometric slabs in vacuum, at 0 K, with the film strained to the substrate. Indices are on the axes of each space group's standard setting. Each crystal was relaxed beforehand in r²SCAN+rVV10 in VASP. The learned potential PET-MAD ranked its faces and endings, and with D3 chose the arrangement, and but for magnetic metals and some other magnets set the film's thinning and inner displacements and each slab's far face, which DFT holds as they are. r²SCAN+rVV10 in our DFT code (PAW, 480 eV, dipole correction) relaxed up to 6 Å on each side of the interface, and the same atoms of each slab alone, for up to three pairs of endings. The values are those of the pair with the highest work of separation less the cost of its two cuts, which is the potential's less what the bare slabs gain in DFT. Band edges are those of the unstrained bulk crystals in HSE06, plus any spin–orbit shift from r²SCAN in VASP, lined up by the atoms' potentials in each slab's middle, and followed to the interface along any field there.", "check_against_measurements": {"summary": "The valence offsets were compared with published measurements on 103 pairs, whatever face was measured, and the conduction offsets on 40, many of them derived from measured gaps. They were 0.91 and 0.93 eV off (root mean square). Half of the valence offsets were within 0.38 eV, but 19 missed by over 1 eV, and the worst by 3.9 eV. Sorted afterwards, those with a face that is said to be made neutral by a partly filled plane, or with a warning of a field, did no better than predicting no change, and those with a gap of over 6 eV were about 1.2 eV off. The work and the dipole are unchecked. About a fifth of the library was added after this comparison: most of its magnets, ordered alloys and semimetals, every crystal of over 24 atoms, and those with Pr, Nd or a noble gas.", "properties": {"valence offset": {"bar": "missed, with a mean error in a change of 0.92 eV, against a bar of 0.35 and 1.76 for predicting no change", "least_change_taken_as_resolved": "0.95 eV"}, "conduction offset": {"bar": "missed, with a mean error in a change of 0.70 eV, against a bar of 0.35 and 1.42 for predicting no change", "least_change_taken_as_resolved": "0.95 eV"}}}, "known_limit": "Our DFT code often warns that a k-mesh, which is shifted off Γ, lacks the crystal's symmetry. For 107 bulk crystals with that warning, the HSE06 gaps were within 0.1 eV of VASP's. Its effect on the slabs is untested.", "warnings": ["Only those faces of La₂SiO₅ that have small cells were tried, so it may have one of lower energy.", "Nothing tests how far the two crystals would react in time, or whether this interface could be grown. Other faces, endings or oxygen contents can give very different values."], "substrate": {"formula": "CuBS2", "space_group": "I-42d", "lattice_lengths_A": [4.974, 4.974, 9.012], "face": "(110)", "cells_in_the_ending": 1, "outer_planes_before_relaxing": "CuBS, S at 0.4 Å, CuBS at 1.9 Å, S at 2.1 Å", "on_the_relaxed_bare_face": "each element's outermost atom lies at a depth of 0.0 Å for S, 0.8 Å for Cu and 1.0 Å for B", "hse06_gap_eV": 2.74, "r2scan_rvv10_gap_without_spin_orbit_coupling_eV": 1.91, "spin_orbit_coupling_included": true, "bare_ionisation_energy_eV": 6.03, "bare_electron_affinity_eV": 3.29}, "film": {"formula": "La2SiO5", "space_group": "P2_1/c", "lattice_lengths_A": [9.279, 7.502, 7.012], "face": "(010)", "cells_in_the_ending": 1, "outer_planes_before_relaxing": "O, La₂O₂ at 0.8 Å, SiO at 1.3 Å, O at 1.6 Å", "on_the_relaxed_bare_face": "each element's outermost atom lies at a depth of 0.0 Å for O, 0.8 Å for La and 1.1 Å for Si", "note": "The lattice lengths are the unstrained crystal's, and the bare levels the strained film's.", "hse06_gap_eV": 6.24, "r2scan_rvv10_gap_without_spin_orbit_coupling_eV": 5.07, "spin_orbit_coupling_included": true, "bare_ionisation_energy_eV": 6.87, "bare_electron_affinity_eV": 0.63}, "fit": "2 cells of La₂SiO₅(010) on 4 of CuBS₂(110), with [001] along [1-10], in 126.8 Å² and 336 atoms; the film is strained by +4.7% and −1.8% in the plane and −1.6% along its normal", "values": {"valence_offset_eV": -1.68, "conduction_offset_eV": 1.82, "work_of_separation_J_per_m2": 0.71, "shortest_distance_across_A": 1.42, "interface_dipole_eV": -0.84, "alignment": "straddling (type I), with the lower conduction edge in CuBS₂ and the higher valence edge in CuBS₂"}, "standard_errors": {}, "definitions": {"valence_offset_eV": "The film's valence edge less the substrate's.", "conduction_offset_eV": "The film's conduction edge less the substrate's.", "work_of_separation_J_per_m2": "The energy to part the interface into two relaxed slabs, with the film still strained.", "shortest_distance_across_A": "The shortest distance between an atom of the substrate and one of the film.", "interface_dipole_eV": "How far joining raises the film's levels against the substrate's, from where a common vacuum level puts them."}, "search": ["the learned potential PET-MAD, with D3's dispersion, relaxed 32 placings, and has a work of separation of 0.77 J/m² for this one", "CuBS₂ ends, before relaxing and in one cell of its face, in CuBS, S at 0.4 Å, CuBS at 1.9 Å, S at 2.1 Å", "La₂SiO₅ ends, before relaxing and in one cell of its face, in O, La₂O₂ at 0.8 Å, SiO at 1.3 Å, O at 1.6 Å"], "other_endings": [], "bonding": "shortest distance across 1.42 Å (O–B, the film's atom first); contacts within 1.17 times their covalent radii and 0.7 Å of both atoms' shortest: O–B 0.8 per nm² at 1.42 Å, O–Cu 0.8 per nm² at 2.00 Å, La–S 3.9 per nm² at 2.97–3.38 Å, La–Cu 1.6 per nm² at 3.55–3.59 Å", "structure": {"cell_A": [[4.329, 5.545, 0.0], [-14.208, 11.091, 0.0], [0.0, 0.0, 51.2]], "symbols": "S Cu B S S Cu B S S Cu B S S Cu B S S Cu B S S Cu B S S Cu B S S Cu B S S Cu B S S Cu B S S Cu B S S Cu B S S Cu B S S Cu B S S Cu B S S Cu B S S Cu B S S Cu B S S Cu B S S Cu B S S Cu B S S Cu B S S Cu B S S Cu B S S Cu B S S Cu B S S Cu B S S Cu B S S Cu B S S Cu B S S Cu B S S Cu B S S Cu B S S Cu B S S Cu B S S Cu B S S Cu B S S Cu B S S Cu B S S Cu B S S Cu B S S Cu B S S Cu B S S Cu B S O La O O La Si O O O O Si La O O La O O La O O La Si O O O O Si La O O La O O La O O La Si O O O O Si La O O La O O La O O La Si O O O O Si La O O La O O La O O La Si O O O O Si La O O La O O La O O La Si O O O O Si La O O La O O La O O La Si O O O O Si La O O La O O La O O La Si O O O O Si La O O La O O La O O La Si O O O O Si La O O La O O La O O La Si O O O O Si La O O La O", "substrate_atoms": 176, "positions_from_the_learned_potential_A": [[-5.33, 6.14, 6.6], [-4.69, 8.1, 7.39], [-6.69, 5.46, 7.53], [-2.68, 9.14, 7.22], [-2.21, 6.33, 8.63], [-4.45, 5.57, 8.63], [-7.77, 8.27, 8.82], [-5.94, 8.87, 9.05], [-3.08, 8.84, 10.4], [-2.77, 11.07, 10.6], [-4.94, 8.32, 10.6], [-5.02, 6.39, 10.75], [-5.71, 9.16, 12.16], [-7.8, 8.32, 12.34], [-4.25, 5.55, 12.34], [-2.39, 6.09, 12.53], [-5.25, 6.09, 13.92], [-4.94, 8.32, 14.1], [-7.1, 5.55, 14.1], [-2.86, 9.16, 14.29], [-2.16, 6.39, 15.67], [-4.25, 5.55, 15.86], [-7.8, 8.32, 15.86], [-5.94, 8.86, 16.05], [-3.08, 8.86, 17.43], [-7.1, 5.55, 17.62], [-4.94, 8.32, 17.62], [-5.02, 6.39, 17.81], [-5.71, 9.16, 19.19], [-7.8, 8.32, 19.38], [-4.25, 5.55, 19.38], [-2.39, 6.09, 19.56], [-5.24, 6.1, 20.97], [-4.88, 8.33, 21.12], [-7.09, 5.55, 21.11], [-2.81, 9.17, 21.33], [-2.17, 6.41, 22.7], [-5.68, 11.34, 23.05], [-7.74, 8.35, 22.86], [-5.91, 9.0, 23.06], [-3.06, 8.77, 24.45], [-6.81, 5.41, 24.33], [-4.8, 8.02, 24.14], [-5.09, 6.55, 25.11], [-6.72, 11.69, 6.6], [-6.08, 13.65, 7.39], [-8.07, 11.0, 7.53], [-8.4, 9.14, 7.22], [-7.92, 6.33, 8.63], [-5.84, 11.12, 8.63], [-9.16, 13.81, 8.82], [-7.33, 14.42, 9.05], [-8.79, 8.84, 10.4], [-8.49, 11.07, 10.6], [-10.65, 8.32, 10.6], [-6.4, 11.93, 10.75], [-11.43, 9.16, 12.16], [-9.19, 13.86, 12.34], [-5.63, 11.09, 12.34], [-3.78, 11.64, 12.53], [-6.64, 11.64, 13.92], [-10.66, 8.32, 14.1], [-8.49, 11.09, 14.1], [-8.57, 9.16, 14.29], [-7.88, 6.39, 15.67], [-5.63, 11.09, 15.86], [-9.19, 13.86, 15.86], [-7.33, 14.41, 16.05], [-8.8, 8.86, 17.43], [-8.49, 11.09, 17.62], [-10.66, 8.32, 17.62], [-6.41, 11.93, 17.81], [-11.43, 9.16, 19.19], [-9.19, 13.86, 19.38], [-5.63, 11.09, 19.38], [-3.78, 11.64, 19.56], [-6.64, 11.63, 20.96], [-10.65, 8.32, 21.13], [-8.49, 11.09, 21.13], [-8.56, 9.16, 21.31], [-7.86, 6.42, 22.66], [-11.37, 11.23, 22.97], [-9.15, 13.81, 22.9], [-7.32, 14.45, 23.11], [-8.74, 8.79, 24.44], [-8.46, 11.13, 24.65], [-6.11, 13.5, 24.17], [-6.37, 12.02, 25.1], [-12.44, 11.69, 6.6], [-11.8, 13.65, 7.39], [-13.79, 11.0, 7.53], [-9.79, 14.68, 7.22], [-9.31, 11.87, 8.63], [-11.55, 11.12, 8.63], [-0.67, 2.72, 8.82], [1.16, 3.33, 9.05], [-10.18, 14.39, 10.4], [-9.88, 16.61, 10.6], [-12.04, 13.87, 10.6], [-12.12, 11.93, 10.75], [1.39, 3.61, 12.16], [-0.69, 2.77, 12.34], [-11.35, 11.09, 12.34], [-9.49, 11.64, 12.53], [-12.35, 11.64, 13.92], [2.16, 2.77, 14.1], [0.0, 0.0, 14.1], [-9.96, 14.7, 14.29], [-9.27, 11.93, 15.67], [-11.35, 11.09, 15.86], [-0.69, 2.77, 15.86], [1.16, 3.32, 16.05], [-10.19, 14.41, 17.43], [0.0, 0.0, 17.62], [2.16, 2.77, 17.62], [-12.12, 11.93, 17.81], [1.39, 3.61, 19.19], [-0.69, 2.77, 19.38], [-11.35, 11.09, 19.38], [-9.49, 11.64, 19.56], [-12.36, 11.62, 20.95], [-12.03, 13.85, 21.12], [4.32, 5.53, 21.12], [-9.95, 14.68, 21.33], [-9.23, 11.89, 22.72], [1.4, 5.57, 22.94], [-0.73, 2.73, 22.92], [1.13, 3.31, 23.06], [-10.25, 14.13, 24.5], [-9.94, 16.3, 24.32], [-11.96, 13.35, 24.07], [-12.39, 11.81, 24.88], [0.38, 6.14, 6.6], [1.02, 8.1, 7.39], [-0.97, 5.46, 7.53], [-1.3, 3.59, 7.22], [-0.82, 0.78, 8.63], [1.27, 5.57, 8.63], [-2.05, 8.27, 8.82], [-0.23, 8.87, 9.05], [-1.69, 3.3, 10.4], [-1.38, 5.52, 10.6], [-3.55, 2.78, 10.6], [0.7, 6.39, 10.75], [-4.33, 3.61, 12.16], [-2.08, 8.32, 12.34], [1.47, 5.55, 12.34], [3.33, 6.09, 12.53], [0.47, 6.09, 13.92], [-3.55, 2.77, 14.1], [-1.39, 5.55, 14.1], [-1.47, 3.61, 14.29], [-0.77, 0.84, 15.67], [1.47, 5.55, 15.86], [-2.08, 8.32, 15.86], [-0.23, 8.86, 16.05], [-1.7, 3.32, 17.43], [-1.39, 5.55, 17.62], [-3.55, 2.77, 17.62], [0.7, 6.39, 17.81], [-4.33, 3.61, 19.19], [-2.08, 8.32, 19.38], [1.47, 5.55, 19.38], [3.33, 6.09, 19.56], [0.44, 6.09, 20.95], [0.73, 8.32, 21.21], [-1.41, 5.54, 21.13], [-1.5, 3.61, 21.34], [-0.85, 0.83, 22.63], [-4.33, 5.72, 23.09], [-1.97, 8.34, 22.9], [-0.17, 8.94, 23.23], [-1.57, 3.16, 24.6], [-1.18, 5.31, 24.34], [0.83, 8.22, 24.86], [0.68, 6.31, 24.92], [-3.81, 6.28, 44.6], [-1.75, 5.93, 43.52], [-5.74, 8.16, 43.84], [0.12, 4.47, 43.86], [-0.58, 2.3, 43.86], [-4.68, 6.98, 43.47], [-2.45, 3.67, 43.42], [-0.39, 7.87, 43.1], [-3.55, 7.57, 42.42], [-5.54, 5.95, 42.46], [-3.36, 2.83, 42.36], [-7.54, 7.43, 42.2], [-4.07, 10.6, 42.11], [2.05, 7.17, 41.99], [-1.97, 9.22, 41.76], [-3.82, 3.68, 41.06], [-1.69, 6.39, 41.06], [-4.19, 6.41, 40.25], [0.03, 4.49, 40.19], [-6.14, 7.85, 40.17], [-5.46, 10.17, 40.19], [-1.07, 5.63, 39.79], [-3.44, 8.66, 39.75], [-5.76, 4.66, 39.5], [-2.33, 5.05, 38.93], [-0.31, 6.61, 38.7], [-2.68, 9.58, 38.64], [1.65, 5.08, 38.3], [-1.95, 1.88, 38.31], [-3.77, 10.73, 38.26], [-3.92, 3.36, 38.16], [-2.09, 8.81, 37.36], [-4.25, 6.04, 37.4], [-1.75, 6.14, 36.61], [-5.94, 7.95, 36.51], [0.21, 4.65, 36.45], [-0.51, 2.3, 36.46], [-4.84, 6.8, 36.12], [-2.47, 3.84, 36.07], [-0.16, 7.83, 35.83], [-3.61, 7.42, 35.24], [-5.62, 5.86, 35.0], [-3.25, 2.9, 34.96], [-7.58, 7.4, 34.61], [-3.97, 10.59, 34.61], [-2.16, 1.75, 34.56], [-2.01, 9.12, 34.46], [-3.85, 3.67, 33.68], [-1.68, 6.44, 33.71], [-4.18, 6.34, 32.92], [0.01, 4.52, 32.82], [-6.14, 7.82, 32.77], [-5.42, 10.17, 32.78], [-1.09, 5.67, 32.43], [-3.45, 8.63, 32.38], [-5.77, 4.64, 32.14], [-2.31, 5.02, 31.57], [-0.34, 6.62, 31.32], [-2.7, 9.6, 31.27], [1.71, 5.12, 30.85], [-1.99, 1.91, 30.94], [-3.79, 10.75, 30.88], [-3.92, 3.35, 30.81], [-2.08, 8.82, 30.01], [-4.22, 6.08, 30.17], [-1.79, 6.09, 29.33], [-5.83, 8.02, 29.12], [0.28, 4.74, 28.98], [-0.51, 2.34, 28.94], [-4.78, 6.79, 28.83], [-2.63, 3.87, 28.54], [-0.32, 7.81, 28.38], [-3.46, 7.29, 28.01], [-5.7, 5.79, 27.93], [-3.31, 2.72, 27.58], [-7.54, 7.32, 27.17], [-3.92, 10.63, 27.27], [2.09, 7.09, 27.47], [-2.18, 9.22, 27.42], [-3.88, 3.27, 26.1], [-8.74, 14.6, 44.6], [-11.02, 8.7, 43.52], [3.53, 5.38, 43.84], [-9.15, 7.24, 43.86], [-5.52, 10.61, 43.86], [-9.62, 15.3, 43.47], [-7.39, 11.99, 43.42], [-9.66, 10.64, 43.1], [-12.81, 10.34, 42.42], [-10.48, 14.27, 42.46], [-8.3, 11.15, 42.36], [1.73, 4.66, 42.2], [0.87, 2.28, 42.11], [-7.22, 9.94, 41.99], [-11.24, 11.99, 41.76], [-8.76, 12.0, 41.06], [-10.95, 9.16, 41.06], [-9.13, 14.72, 40.25], [-9.24, 7.26, 40.19], [3.12, 5.07, 40.17], [-0.52, 1.85, 40.19], [-10.33, 8.4, 39.79], [-12.71, 11.43, 39.75], [-10.7, 12.98, 39.5], [-7.27, 13.37, 38.93], [-9.58, 9.39, 38.7], [-11.94, 12.35, 38.64], [-7.62, 7.85, 38.3], [-6.89, 10.2, 38.31], [1.17, 2.41, 38.26], [-8.86, 11.68, 38.16], [-11.35, 11.58, 37.36], [-9.19, 14.35, 37.4], [-11.02, 8.91, 36.61], [3.33, 5.18, 36.51], [-9.06, 7.43, 36.45], [-5.45, 10.62, 36.46], [-9.78, 15.12, 36.12], [-7.41, 12.16, 36.07], [-9.43, 10.6, 35.83], [-12.87, 10.19, 35.24], [-10.56, 14.18, 35.0], [-8.19, 11.22, 34.96], [1.68, 4.63, 34.61], [0.97, 2.27, 34.61], [-7.1, 10.07, 34.56], [-11.28, 11.89, 34.46], [-8.79, 11.99, 33.68], [-10.95, 9.21, 33.71], [-9.12, 14.66, 32.92], [-9.26, 7.3, 32.82], [3.13, 5.05, 32.77], [-0.48, 1.85, 32.78], [-10.36, 8.44, 32.43], [-12.72, 11.4, 32.38], [-10.71, 12.96, 32.14], [-7.26, 13.33, 31.59], [-9.6, 9.36, 31.32], [-11.97, 12.4, 31.29], [-7.59, 7.83, 30.86], [-6.9, 10.16, 30.93], [1.15, 2.47, 30.92], [-8.86, 11.61, 30.86], [-11.35, 11.64, 30.03], [-9.17, 14.37, 30.09], [-11.08, 8.77, 29.31], [3.53, 5.36, 29.19], [-8.99, 7.37, 28.95], [-5.52, 10.56, 28.91], [-9.65, 15.22, 28.79], [-7.53, 12.04, 28.62], [-9.52, 10.44, 28.7], [-12.62, 10.14, 28.02], [-10.56, 14.35, 27.76], [-8.35, 10.94, 27.67], [1.78, 4.66, 27.17], [1.08, 2.48, 27.37], [-7.29, 9.75, 27.36], [-11.28, 12.12, 27.59], [-9.18, 11.56, 26.45]], "relaxed_positions_A": [[-5.33, 6.14, 6.6], [-4.69, 8.1, 7.39], [-6.69, 5.46, 7.53], [-2.68, 9.14, 7.22], [-2.21, 6.33, 8.63], [-4.45, 5.57, 8.63], [-7.77, 8.27, 8.82], [-5.94, 8.87, 9.05], [-3.08, 8.84, 10.4], [-2.77, 11.07, 10.6], [-4.94, 8.32, 10.6], [-5.02, 6.39, 10.75], [-5.71, 9.16, 12.16], [-7.8, 8.32, 12.34], [-4.25, 5.55, 12.34], [-2.39, 6.09, 12.53], [-5.25, 6.09, 13.92], [-4.94, 8.32, 14.1], [-7.1, 5.55, 14.1], [-2.86, 9.16, 14.29], [-2.16, 6.39, 15.67], [-4.25, 5.55, 15.86], [-7.8, 8.32, 15.86], [-5.94, 8.86, 16.05], [-3.08, 8.86, 17.43], [-7.1, 5.55, 17.62], [-4.94, 8.32, 17.62], [-5.02, 6.39, 17.81], [-5.71, 9.16, 19.19], [-7.8, 8.32, 19.38], [-4.25, 5.55, 19.38], [-2.39, 6.09, 19.56], [-5.23, 6.1, 20.97], [-4.88, 8.33, 21.11], [-7.09, 5.54, 21.12], [-2.81, 9.16, 21.33], [-2.18, 6.4, 22.71], [-5.7, 11.29, 23.08], [-7.73, 8.35, 22.87], [-5.91, 8.98, 23.05], [-3.07, 8.76, 24.47], [-6.82, 5.4, 24.35], [-4.79, 7.99, 24.15], [-5.09, 6.52, 25.13], [-6.72, 11.69, 6.6], [-6.08, 13.65, 7.39], [-8.07, 11.0, 7.53], [-8.4, 9.14, 7.22], [-7.92, 6.33, 8.63], [-5.84, 11.12, 8.63], [-9.16, 13.81, 8.82], [-7.33, 14.42, 9.05], [-8.79, 8.84, 10.4], [-8.49, 11.07, 10.6], [-10.65, 8.32, 10.6], [-6.4, 11.93, 10.75], [-11.43, 9.16, 12.16], [-9.19, 13.86, 12.34], [-5.63, 11.09, 12.34], [-3.78, 11.64, 12.53], [-6.64, 11.64, 13.92], [-10.66, 8.32, 14.1], [-8.49, 11.09, 14.1], [-8.57, 9.16, 14.29], [-7.88, 6.39, 15.67], [-5.63, 11.09, 15.86], [-9.19, 13.86, 15.86], [-7.33, 14.41, 16.05], [-8.8, 8.86, 17.43], [-8.49, 11.09, 17.62], [-10.66, 8.32, 17.62], [-6.41, 11.93, 17.81], [-11.43, 9.16, 19.19], [-9.19, 13.86, 19.38], [-5.63, 11.09, 19.38], [-3.78, 11.64, 19.56], [-6.63, 11.64, 20.97], [-10.64, 8.32, 21.12], [-8.49, 11.08, 21.14], [-8.56, 9.16, 21.31], [-7.86, 6.41, 22.67], [-11.37, 11.19, 23.02], [-9.14, 13.81, 22.89], [-7.3, 14.44, 23.1], [-8.73, 8.78, 24.45], [-8.46, 11.09, 24.68], [-6.09, 13.47, 24.17], [-6.36, 12.0, 25.11], [-12.44, 11.69, 6.6], [-11.8, 13.65, 7.39], [-13.79, 11.0, 7.53], [-9.79, 14.68, 7.22], [-9.31, 11.87, 8.63], [-11.55, 11.12, 8.63], [-0.67, 2.72, 8.82], [1.16, 3.33, 9.05], [-10.18, 14.39, 10.4], [-9.88, 16.61, 10.6], [-12.04, 13.87, 10.6], [-12.12, 11.93, 10.75], [1.39, 3.61, 12.16], [-0.69, 2.77, 12.34], [-11.35, 11.09, 12.34], [-9.49, 11.64, 12.53], [-12.35, 11.64, 13.92], [2.16, 2.77, 14.1], [0.0, 0.0, 14.1], [-9.96, 14.7, 14.29], [-9.27, 11.93, 15.67], [-11.35, 11.09, 15.86], [-0.69, 2.77, 15.86], [1.16, 3.32, 16.05], [-10.19, 14.41, 17.43], [0.0, 0.0, 17.62], [2.16, 2.77, 17.62], [-12.12, 11.93, 17.81], [1.39, 3.61, 19.19], [-0.69, 2.77, 19.38], [-11.35, 11.09, 19.38], [-9.49, 11.64, 19.56], [-12.35, 11.62, 20.96], [-12.01, 13.85, 21.1], [4.32, 5.53, 21.12], [-9.94, 14.68, 21.32], [-9.23, 11.89, 22.73], [1.39, 5.55, 22.95], [-0.72, 2.73, 22.91], [1.15, 3.29, 23.03], [-10.21, 14.15, 24.49], [-9.84, 16.33, 24.34], [-11.92, 13.37, 24.07], [-12.34, 11.86, 24.93], [0.38, 6.14, 6.6], [1.02, 8.1, 7.39], [-0.97, 5.46, 7.53], [-1.3, 3.59, 7.22], [-0.82, 0.78, 8.63], [1.27, 5.57, 8.63], [-2.05, 8.27, 8.82], [-0.23, 8.87, 9.05], [-1.69, 3.3, 10.4], [-1.38, 5.52, 10.6], [-3.55, 2.78, 10.6], [0.7, 6.39, 10.75], [-4.33, 3.61, 12.16], [-2.08, 8.32, 12.34], [1.47, 5.55, 12.34], [3.33, 6.09, 12.53], [0.47, 6.09, 13.92], [-3.55, 2.77, 14.1], [-1.39, 5.55, 14.1], [-1.47, 3.61, 14.29], [-0.77, 0.84, 15.67], [1.47, 5.55, 15.86], [-2.08, 8.32, 15.86], [-0.23, 8.86, 16.05], [-1.7, 3.32, 17.43], [-1.39, 5.55, 17.62], [-3.55, 2.77, 17.62], [0.7, 6.39, 17.81], [-4.33, 3.61, 19.19], [-2.08, 8.32, 19.38], [1.47, 5.55, 19.38], [3.33, 6.09, 19.56], [0.44, 6.1, 20.96], [0.73, 8.32, 21.22], [-1.41, 5.53, 21.14], [-1.5, 3.6, 21.33], [-0.85, 0.81, 22.65], [-4.34, 5.7, 23.13], [-1.97, 8.34, 22.92], [-0.17, 8.94, 23.24], [-1.55, 3.17, 24.58], [-1.14, 5.34, 24.36], [0.85, 8.21, 24.9], [0.72, 6.31, 24.94], [-3.8, 6.3, 44.66], [-1.74, 5.95, 43.58], [-5.73, 8.17, 43.9], [0.13, 4.49, 43.92], [-0.57, 2.31, 43.92], [-4.67, 7.0, 43.53], [-2.44, 3.69, 43.48], [-0.38, 7.89, 43.16], [-3.54, 7.59, 42.49], [-5.53, 5.97, 42.53], [-3.35, 2.85, 42.42], [-7.53, 7.45, 42.26], [-4.06, 10.62, 42.17], [2.06, 7.19, 42.05], [-1.96, 9.24, 41.82], [-3.81, 3.7, 41.12], [-1.68, 6.41, 41.12], [-4.18, 6.42, 40.31], [0.04, 4.5, 40.26], [-6.13, 7.86, 40.23], [-5.45, 10.19, 40.25], [-1.06, 5.64, 39.85], [-3.43, 8.68, 39.81], [-5.75, 4.68, 39.56], [-2.32, 5.07, 38.99], [-0.3, 6.63, 38.76], [-2.67, 9.59, 38.7], [1.66, 5.09, 38.36], [-1.94, 1.9, 38.37], [-3.76, 10.74, 38.32], [-3.91, 3.38, 38.22], [-2.08, 8.83, 37.42], [-4.24, 6.05, 37.46], [-1.75, 6.15, 36.67], [-5.93, 7.97, 36.57], [0.22, 4.67, 36.51], [-0.5, 2.32, 36.52], [-4.83, 6.82, 36.18], [-2.46, 3.86, 36.13], [-0.15, 7.85, 35.9], [-3.6, 7.44, 35.3], [-5.61, 5.88, 35.07], [-3.24, 2.92, 35.02], [-7.57, 7.42, 34.67], [-3.96, 10.61, 34.67], [-2.15, 1.77, 34.62], [-2.0, 9.13, 34.53], [-3.84, 3.69, 33.74], [-1.67, 6.46, 33.77], [-4.17, 6.36, 32.98], [0.02, 4.54, 32.88], [-6.13, 7.84, 32.83], [-5.41, 10.19, 32.84], [-1.08, 5.69, 32.49], [-3.44, 8.65, 32.44], [-5.76, 4.66, 32.2], [-2.3, 5.04, 31.63], [-0.32, 6.63, 31.37], [-2.68, 9.62, 31.33], [1.7, 5.12, 30.93], [-1.98, 1.92, 30.99], [-3.78, 10.77, 30.92], [-3.92, 3.37, 30.89], [-2.06, 8.84, 30.06], [-4.21, 6.08, 30.22], [-1.78, 6.09, 29.39], [-5.83, 8.04, 29.18], [0.26, 4.74, 29.04], [-0.51, 2.34, 29.02], [-4.77, 6.81, 28.88], [-2.62, 3.87, 28.59], [-0.32, 7.81, 28.4], [-3.45, 7.31, 28.06], [-5.68, 5.82, 27.96], [-3.3, 2.73, 27.63], [-7.51, 7.33, 27.25], [-3.9, 10.65, 27.31], [2.1, 7.09, 27.51], [-2.17, 9.24, 27.48], [-3.84, 3.28, 26.13], [-8.74, 14.62, 44.66], [-11.01, 8.72, 43.58], [3.54, 5.4, 43.9], [-9.14, 7.26, 43.92], [-5.51, 10.63, 43.92], [-9.61, 15.32, 43.53], [-7.38, 12.01, 43.48], [-9.65, 10.66, 43.16], [-12.8, 10.36, 42.49], [-10.47, 14.28, 42.53], [-8.29, 11.17, 42.42], [1.74, 4.68, 42.26], [0.88, 2.3, 42.17], [-7.21, 9.96, 42.05], [-11.23, 12.01, 41.82], [-8.75, 12.02, 41.12], [-10.94, 9.18, 41.12], [-9.12, 14.74, 40.31], [-9.23, 7.28, 40.26], [3.13, 5.09, 40.23], [-0.51, 1.87, 40.25], [-10.33, 8.42, 39.85], [-12.7, 11.45, 39.81], [-10.69, 12.99, 39.56], [-7.26, 13.39, 38.99], [-9.57, 9.4, 38.76], [-11.93, 12.37, 38.7], [-7.61, 7.87, 38.36], [-6.88, 10.22, 38.37], [1.18, 2.43, 38.32], [-8.85, 11.7, 38.22], [-11.34, 11.6, 37.42], [-9.18, 14.37, 37.46], [-11.01, 8.93, 36.67], [3.34, 5.2, 36.57], [-9.05, 7.44, 36.51], [-5.44, 10.64, 36.52], [-9.77, 15.14, 36.18], [-7.4, 12.18, 36.13], [-9.42, 10.62, 35.9], [-12.86, 10.21, 35.3], [-10.55, 14.19, 35.07], [-8.18, 11.24, 35.02], [1.69, 4.65, 34.67], [0.98, 2.29, 34.67], [-7.09, 10.09, 34.62], [-11.27, 11.91, 34.53], [-8.78, 12.01, 33.74], [-10.94, 9.23, 33.77], [-9.11, 14.68, 32.98], [-9.25, 7.31, 32.88], [3.14, 5.07, 32.83], [-0.47, 1.87, 32.84], [-10.35, 8.46, 32.49], [-12.71, 11.42, 32.44], [-10.7, 12.98, 32.2], [-7.26, 13.37, 31.64], [-9.58, 9.37, 31.37], [-11.96, 12.41, 31.35], [-7.59, 7.85, 30.93], [-6.89, 10.18, 30.98], [1.17, 2.49, 30.96], [-8.86, 11.63, 30.91], [-11.34, 11.64, 30.1], [-9.18, 14.3, 30.07], [-11.07, 8.78, 29.37], [3.53, 5.33, 29.24], [-8.99, 7.38, 29.0], [-5.51, 10.58, 28.97], [-9.64, 15.22, 28.8], [-7.5, 12.05, 28.65], [-9.5, 10.46, 28.74], [-12.6, 10.16, 28.07], [-10.53, 14.4, 27.71], [-8.33, 10.95, 27.71], [1.78, 4.66, 27.26], [1.11, 2.47, 27.47], [-7.28, 9.76, 27.39], [-11.25, 12.14, 27.68], [-9.18, 11.56, 26.48]], "largest_force_eV_per_A": 0.069}, "run_times": ["structure search with the learned potential PET-MAD and D3 (336 atoms): 1,035 s on 16 vCPUs (AMD EPYC).", "r²SCAN+rVV10 potentials and edges of a bulk crystal in our DFT code, 2 runs (8 to 32 atoms): 5 to 19 s each on 16 vCPUs (AMD EPYC, Intel Xeon).", "HSE06 band edges of a bulk crystal in our DFT code (8 atoms): 9 s on 16 vCPUs (AMD EPYC).", "HSE06 band edges of a bulk crystal in our DFT code (32 atoms): 12 s on 60 vCPUs (AMD EPYC).", "r²SCAN+rVV10 relaxation of a slab in our DFT code, 3 runs (160 to 336 atoms): 169 to 2,512 s each on 16 vCPUs (Intel Xeon).", "r²SCAN+rVV10 single point of a slab in our DFT code (336 atoms): 403 s on 60 vCPUs (AMD EPYC).", "r²SCAN+rVV10 single point of a slab in our DFT code, 2 runs (160 to 176 atoms): 236 to 353 s each on 16 vCPUs (AMD EPYC, Intel Xeon)."]}